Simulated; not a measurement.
{"formula": "Ba3Rh2WO9", "space_group": "P6_3/mmc", "property": "Bader charges", "method": {"name": "r²SCAN, with Bader's analysis of the density", "program": "our DFT code", "known_error": "In our tests on over 100 crystals, our DFT code's and VASP's mean charges of an element differed by 0.01 e in the median, and by about 0.3 e at most, in perchlorates, where our DFT code's match a calculation with all the electrons."}, "notes": ["Sites are numbered by element in the order of the structure's list, and are given only where an element's atoms differ by 0.05 e or more.", "A Bader charge is not an oxidation state: in a salt it's usually smaller, and in an alloy it also counts how the atoms share the space.", "Our own script averages the atoms' charges, and gives any maximum of the density on a bond between two like atoms of a non-metal or metalloid to those atoms.", "The values leave out spin–orbit coupling.", "The remaining notes are on the crystal's structure and ground state.", "In our tests on compounds of Rh, Ir, Pd, Pt or Au with oxygen or a halogen, the gap in r²SCAN was typically 30 to 50% narrower than HSE06's, which may itself be too wide."], "values": {"mean_charges_e": {"Ba": 1.62, "Rh": 1.35, "W": 3.05, "O": -1.18}, "charges_of_unlike_sites_e": {"O1": -1.08, "O2": -1.22}, "mean_basin_volumes_Å3": {"Ba": 21.6, "Rh": 11.5, "W": 8.6, "O": 11.9}}, "structure": {"cell": {"a": 5.728, "c": 14.348}, "sites": [["Ba", "2b", 0, 0, 0.25], ["Ba", "4f", "1/3", "2/3", 0.0986], ["Rh", "4f", "1/3", "2/3", 0.6563], ["W", "2a", 0, 0, 0], ["O", "6h", 0.5152, 0.0304, 0.25], ["O", "12k", 0.1586, 0.3172, 0.5766]], "relaxed_in": "r²SCAN", "starting_structure": "a guess, made by putting other elements into another crystal's structure, and relaxing or resizing it with learned potentials"}, "ground_state": {"method": "r²SCAN", "program": "our DFT code", "energy_above_hull_meV_per_atom": 0, "magnetic_order": "none"}, "run_times": {"this_property": ["Our DFT code, r²SCAN single point with Bader charges (30 atoms, 147 k-points): 15 s on 16 vCPUs (AMD EPYC)."]}}